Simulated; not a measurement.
{"title": "Diffusion of Ti through NbO-type WN, as an interstitial", "series": ["Guests in NbO-type WN, between the sites", "Ti in conducting nitrides, between the sites"], "method": "Plane-wave PAW DFT in our DFT code, in a neutral periodic cell of the ideal crystal, of fixed size, at 0 K, with no zero-point energy or spin–orbit coupling. The learned potentials PET-MAD-S 1.6 and PET-OMat-S 1.0 proposed starting structures, and give none of the values. r²SCAN relaxed them with quicker settings: a 2×2×2 k-mesh, a smearing of 0.2 eV, coarser grids, larger cores for a host's late metals, and plane waves that fade out around 390 eV. r²SCAN's energies are single points at those structures, on a 6×6×6 mesh (interpolated from a coarser one) with that cutoff at 510 eV and a search for lower electronic and magnetic states, and are extrapolated from a smearing of 0.1 eV to none. PBEsol, RPBE and optB86b-vdW gave single points on the coarse mesh, with spin only where r²SCAN has moments and with those structures stretched to each one's own lattice, and take r²SCAN's correction for the mesh. ", "search": "As the barrier was high, each potential first led a narrow search of its own. Since a low form had been set aside, a wider search let a displaced atom go about 5.8 Å from the guest, in place of 4.7. That one isn't kept. In the one that is, the potential found 28 forms and tried 155 paths between them. Over all the searches, r²SCAN made 64 relaxations, screened the saddles that could matter by single points, and made 22 climbing-image elastic bands, from bent starts. No saddle's vibrations were calculated. The search lets the guest push out a host atom that stays near, but adds no other defect to the ideal crystal. This is diffusion through the perfect lattice, while in a real film grain boundaries are often much faster.", "definitions": "The migration barrier is the highest saddle of the lowest path found on which the guest can travel without end, over the defect's lowest form. The highest saddle over the guest's own element is the solution energy plus the barrier. The guest comes from hexagonal close-packed Ti. A relaxation volume is by how much the defect would swell a free crystal, and directions are on the conventional cell's three axes.", "known_errors": "Interstitials' barriers in compounds haven't been checked against measurements. In tests, a final mesh 1.6 times as dense moved 9 barriers by 0.01 eV on average (0.4% of their size, and 0.03 eV at most), and 21 vacancies' formation energies by 0.03 eV on average (1.4% of their size, and 0.13 eV at most). Cells of twice the size moved 14 barriers by 0.09 eV on average (3.0% of their size, and 0.39 eV at most), and 12 vacancies' formation energies by 0.07 eV on average (2.3% of their size, and 0.29 eV at most). VASP in our DFT code's place moved 7 barriers by 0.01 eV on average (0.3% of their size, and 0.02 eV at most), and 4 vacancies' formation energies by 0.01 eV on average (0.3% of their size, and 0.02 eV at most). The search can miss a lower path or form. Of 53 routes that a test searched again, twice as hard and with other potentials, 4 ended with a saddle or a resting form over 0.1 eV lower, and 2 with one that much higher, by up to 23% of the barrier. ", "host": {"name": "NbO-type WN", "structure": "NbO type, which is rock salt with ordered vacancies on a quarter of both sites", "space_group": "Pm-3m (221)", "r²SCAN lattice constants, Å": [4.101, 4.101, 4.101], "r²SCAN bulk modulus, GPa": 371, "supercell": "96 sites, at least 11.6 Å from their images", "formation energy, eV per atom": {"r²SCAN": -0.48, "PBEsol": -0.55, "RPBE": -0.24, "optB86b-vdW": -0.54}, "r²SCAN mean Bader charges, e": {"W": 1.51, "N": -1.51}, "r²SCAN chemical potentials, in eV from the pure elements'": {"W-rich": {"W": 0.0, "N": -0.96}, "N-rich": {"W": -0.96, "N": 0.0}}}, "values": {"migration barrier, eV": {"r²SCAN": 6.3, "PBEsol": 6.4, "RPBE": 6.05, "optB86b-vdW": 6.16}, "solution energy, eV": {"r²SCAN": -2.6, "PBEsol": -2.82, "RPBE": -2.22, "optB86b-vdW": -2.72}, "highest saddle over the guest's own element, eV": {"r²SCAN": 3.7, "PBEsol": 3.58, "RPBE": 3.83, "optB86b-vdW": 3.45}, "directions": "That barrier is for travel in all three dimensions.", "agreement": "r²SCAN, PBEsol, RPBE and optB86b-vdW put the migration barrier from 6.05 to 6.40 eV, a spread of 6% of r²SCAN's value."}, "rates": {"about": "Each is log₁₀ of a rate in s⁻¹, as ν exp(−E/kT) with that functional's energy. ν is 3.9 THz, the frequency in a sine-shaped well of the limiting hop's r²SCAN height, length and mass. That leaves out the entropy and the number of equivalent hops, which can add two or more decades, and an error of 0.1 eV is 0.75 decades at 400 °C.", "one interstitial's passages over the highest saddle": {"100 °C": {"r²SCAN": -72.5, "PBEsol": -73.9, "RPBE": -69.1, "optB86b-vdW": -70.6}, "400 °C": {"r²SCAN": -34.6, "PBEsol": -35.3, "RPBE": -32.7, "optB86b-vdW": -33.5}, "800 °C": {"r²SCAN": -17.0, "PBEsol": -17.5, "RPBE": -15.8, "optB86b-vdW": -16.3}}}, "the lowest form, in r²SCAN": {"form": "The guest lies off the sites, 2.05 Å from the nearest.", "guest's nearest atoms' distances, Å": {"N": [2.07, 2.07, 2.07, 2.07, 2.08, 2.08]}, "guest's Bader charge, e": 1.81, "guest's Bader volume, Å³": 7.1, "guest's moment, μB": 0.0, "relaxation volume, Å³": 7.8, "atoms around the guest (x y z from it, Å)": "N -2.07 0.00 0.00; N 0.00 -2.07 0.00; N 2.07 0.00 0.00; N 0.00 2.07 0.00; N 0.00 0.00 -2.08; N 0.00 0.00 2.08; W 0.00 2.05 2.09; W 2.05 0.00 -2.09; W 0.00 -2.05 2.09; W -2.05 0.00 -2.09; W 0.00 -2.13 -2.09; W -2.13 0.00 2.09; W 2.13 0.00 2.09; W 0.00 2.13 -2.09; W -2.11 2.11 0.00; W 2.11 -2.11 0.00; W -2.11 -2.11 0.00; W 2.11 2.11 0.00"}, "the highest saddle, in r²SCAN": {"on a hop in which": "an atom of W moves 2.59 Å", "guest's nearest atoms' distances, Å": {"N": [2.04, 2.08, 2.08, 2.1, 2.1]}, "guest's Bader charge, e": 1.67, "guest's Bader volume, Å³": 7.6, "guest's moment, μB": 0.0, "relaxation volume, Å³": 11.9, "atoms around the guest (x y z from it, Å)": "N 0.06 2.04 0.02; N 0.06 -2.08 0.00; N 2.08 -0.01 0.01; N 0.10 -0.03 -2.09; N 0.07 -0.01 2.10; W -2.61 0.98 -0.07; W -0.03 2.06 -1.98; W -2.06 -2.03 0.00; W 0.17 2.08 2.01; W -1.99 -0.22 2.12; W -1.94 -0.13 -2.22; W 0.04 -2.08 2.10; W 0.03 -2.11 -2.08; W 2.15 -0.02 -2.07; W 2.13 -0.01 2.09; W 2.14 -2.12 -0.01; W 2.17 2.12 0.02; N -2.03 1.99 1.98"}, "path": {"about": "Energies here are r²SCAN's with the quicker settings, over form A, which is the lowest with the final ones. These hops can be repeated without end, and each round advances the guest by 5.8 Å along [1 -1 0] on average.", "forms": {"A": {"energy, eV": 0.0, "form": "The guest lies off the sites, 2.05 Å from the nearest."}, "B": {"energy, eV": 2.61, "form": "The guest lies off the sites, 1.82 Å from the nearest. Empty or shared site: N (1.8 Å from the guest). An atom of N (3.5 Å from the guest) lies off the sites, 2.19 Å from an atom of W."}, "C": {"energy, eV": 3.81, "form": "The guest lies off the sites, 1.93 Å from the nearest. Empty or shared sites: N (1.9 Å from the guest), W (2.8 Å from the guest). An atom of N (3.5 Å from the guest) lies off the sites, 2.09 Å from an atom of W. An atom of W (3.6 Å from the guest) lies off the sites, 2.07 Å from an atom of N."}, "D": {"energy, eV": 2.54, "form": "The guest is on a site of W, 0.12 Å from its centre. Empty or shared site: N (2.1 Å from the guest). An atom of N lies off the sites, 2.11 Å from the guest. An atom of W (2.8 Å from the guest) lies off the sites, 2.1 Å from an atom of N."}, "E": {"energy, eV": 4.62, "form": "The guest is on a site of W, 0.38 Å from its centre. Empty or shared site: N (2.3 Å from the guest). An atom of N lies off the sites, 1.81 Å from the guest. An atom of W (2.9 Å from the guest) lies off the sites, 2.03 Å from an atom of N."}, "F": {"energy, eV": 1.8, "form": "The guest is on a site of W, 0.07 Å from its centre. An atom of W (3.1 Å from the guest) lies off the sites, 2.13 Å from an atom of N."}}, "hops": [{"from": "A", "to": "B", "in which": "an atom of N moves 2.89 Å", "top, eV": 4.61}, {"from": "B", "to": "C", "in which": "an atom of W moves 2.59 Å", "top, eV": 6.55}, {"from": "C", "to": "D", "in which": "the guest moves 2.79 Å", "top, eV": 6.28}, {"from": "D", "to": "E", "in which": "an atom of N moves 1.37 Å", "top, eV": 4.78}, {"from": "E", "to": "F", "in which": "an atom of N moves 1.62 Å", "top, eV": 4.89}, {"from": "F", "to": "E", "in which": "an atom of N moves 1.62 Å", "top, eV": 4.89}, {"from": "E", "to": "D", "in which": "an atom of N moves 1.37 Å", "top, eV": 4.78}, {"from": "D", "to": "C", "in which": "the guest moves 2.79 Å", "top, eV": 6.28}, {"from": "C", "to": "B", "in which": "an atom of W moves 2.59 Å", "top, eV": 6.55}, {"from": "B", "to": "A", "in which": "an atom of N moves 2.89 Å", "top, eV": 4.61}]}, "run_times": ["r²SCAN relaxation of the perfect supercell, in our DFT code (96 atoms): 46 s on 16 vCPUs (AMD EPYC).", "r²SCAN single points at the full cutoff, on the fine mesh with a search for lower electronic states, and on the coarse mesh, in our DFT code, 4 runs (96 to 97 atoms): 579 to 1,096 s each on 16 vCPUs (AMD EPYC, Intel Xeon).", "single points in PBEsol, RPBE, optB86b-vdW, in our DFT code, 2 runs (96 to 97 atoms): 85 to 801 s each on 8 vCPUs (AMD EPYC).", "relaxations of a reference crystal or molecule in each functional, in our DFT code, 8 runs (1 to 6 atoms): 7 to 14 s each on 8 vCPUs (AMD EPYC).", "a search for forms and paths with the learned potential PET-OMat-S 1.0, which only proposes structures, 2 runs (97 atoms): 1,301 to 1,819 s each on 8 vCPUs (AMD EPYC).", "a stretch of the search for the lowest path, which is many r²SCAN relaxations and elastic bands, in our DFT code, 8 runs (97 atoms): 7 to 3,549 s each on 16 vCPUs (AMD EPYC, Intel Xeon).", "a search for forms and paths with the learned potential PET-MAD-S 1.6, which only proposes structures (97 atoms): 2,153 s on 8 vCPUs (Intel Xeon).", "single points in HSE06, in our DFT code (97 atoms): 72 s on one H100."]}